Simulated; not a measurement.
{"material": "P6₃/m Nb₃Se₄(10-10) on I-42m NiSi₃P₄(100)", "family": "metals on semiconductors and insulators", "design": {"substrate": "NiSi3P4", "film": "Nb3Se4", "fit": 1}, "method": "One abrupt interface between two stoichiometric slabs in vacuum, at 0 K, with the film strained to the substrate. Indices are on the axes of each space group's standard setting. Each crystal was relaxed beforehand in r²SCAN+rVV10 in VASP. The learned potential PET-MAD ranked its faces and endings, and with D3 chose the arrangement, and but for magnetic metals and some other magnets set the film's thinning and inner displacements and each slab's far face, which DFT holds as they are. r²SCAN+rVV10 in our DFT code (PAW, 480 eV, dipole correction) relaxed up to 6 Å on each side of the interface, and the same atoms of each slab alone, for up to three pairs of endings. The values are those of the pair with the highest work of separation less the cost of its two cuts, which is the potential's less what the bare slabs gain in DFT. Band edges are those of the unstrained bulk crystals in HSE06, plus any spin–orbit shift from r²SCAN in VASP, lined up by the atoms' potentials in each slab's middle, and followed to the interface along any field there.", "check_against_measurements": {"summary": "The barriers were compared with published measurements on 249 pairs, whatever face was measured and with a pair's two barriers related by its measured gap, and were 0.45 eV off for electrons and 0.53 for holes (root mean square), with the largest misses on wide gaps. Their differences between two substrates under one metal beat predicting none, though for electrons only narrowly without the gaps of over 5 eV, but those between two metals on one substrate didn't: they were 0.44 eV off against 0.38, though 70% of those measured at 0.2 eV or more had the right sign. The works were compared with those of 62 pairs, mostly from liquid drops on ceramics or glass and then raised by 28% (the median by which the solid metals' calculated surface energies exceed their liquids' measured surface tensions), and were 0.76 J/m² too high on average, most of all on nitrides, SiC and diamond, and their differences were worse than predicting none (1.04 against 0.54 J/m²). The dipole is unchecked. Where two metals' barriers were calculated to differ by 0.65 eV or more, the measured difference was typically a third of that, so a ranking of metals is the calculation's, and may not hold in real contacts. The 25 electron barriers that were calculated at 0.6 eV or less, with 1.5 eV or more for holes, were 0.5 eV too low on average. About a fifth of the library was added after this comparison: most of its magnets, ordered alloys and semimetals, every crystal of over 24 atoms, and those with Pr, Nd or a noble gas. Eleven electron barriers with those metals, seven of them Cr's, were then 0.77 eV off, or 0.43 without Cr on BN, which was 2.2 eV too low. Three more were stopped unfinished.", "properties": {"electron barrier": {"bar": "missed, with an error in a change of substrate of 0.63 eV, against a bar of 0.40 and 1.31 for predicting no change", "least_change_taken_as_resolved": "0.65 eV"}, "hole barrier": {"bar": "missed, with an error in a change of substrate of 0.80 eV, against a bar of 0.40 and 1.71 for predicting no change", "least_change_taken_as_resolved": "0.8 eV"}}, "failed": {"a barrier's change between two metals on one substrate": "an error of 0.44 eV, against a bar of 0.40 and 0.38 for predicting no change", "work of separation": "an error in a change of 1.04 J/m², against a bar of 0.45 and 0.54 for predicting no change"}}, "warnings": ["Nothing tests how far the two crystals would react in time, or whether this interface could be grown. Other faces, endings or oxygen contents can give very different values."], "caution": "Some of these results are doubtful; see the notes after them.", "substrate": {"formula": "NiSi3P4", "space_group": "I-42m", "lattice_lengths_A": [5.155, 5.155, 10.338], "face": "(100)", "cells_in_the_ending": 1, "outer_planes_before_relaxing": "P₂, NiSi₃ at 1.3 Å, P₄ at 2.6 Å (the cut goes through a plane of P₄, and leaves it partly filled, with P₂)", "on_the_relaxed_bare_face": "each element's outermost atom lies at a depth of 0.0 Å for P, 1.2 Å for Si and 1.7 Å for Ni", "hse06_gap_eV": 0.91, "r2scan_rvv10_gap_without_spin_orbit_coupling_eV": 0.42, "spin_orbit_coupling_included": false, "bare_ionisation_energy_eV": 5.35, "bare_electron_affinity_eV": 4.44}, "film": {"formula": "Nb3Se4", "space_group": "P6_3/m", "lattice_lengths_A": [10.063, 10.063, 3.47], "face": "(10-10)", "cells_in_the_ending": 1, "outer_planes_before_relaxing": "Nb, Se at 0.4 Å, Se at 1.5 Å, Nb at 1.9 Å", "on_the_relaxed_bare_face": "each element's outermost atom lies at a depth of 0.0 Å for Nb and 0.1 Å for Se", "note": "The lattice lengths are the unstrained crystal's, and the bare levels the strained film's.", "bare_work_function_eV": 3.64}, "fit": "3 cells of Nb₃Se₄(10-10) on 2 of NiSi₃P₄(100), with [1-210] along [010], in 106.6 Å² and 228 atoms; the film is strained by +2.5% and −0.7% in the plane and −0.3% along its normal", "values": {"electron_barrier_eV": 0.61, "hole_barrier_eV": 0.3, "work_of_separation_J_per_m2": 0.96, "shortest_distance_across_A": 2.45, "interface_dipole_eV": -1.41}, "standard_errors": {"electron_barrier_eV": 0.2, "hole_barrier_eV": 0.2, "interface_dipole_eV": 0.2}, "definitions": {"electron_barrier_eV": "The substrate's conduction edge less the Fermi level.", "hole_barrier_eV": "The Fermi level less the substrate's valence edge.", "work_of_separation_J_per_m2": "The energy to part the interface into two relaxed slabs, with the film still strained.", "shortest_distance_across_A": "The shortest distance between an atom of the substrate and one of the film.", "interface_dipole_eV": "How far joining raises the film's levels against the substrate's, from where a common vacuum level puts them.", "standard_errors": "Rough allowances for tied endings, a field in a slab, charge in r²SCAN's bands or a semimetal's gap on the k-mesh. They aren't statistical, and leave out the method's own error."}, "search": ["the learned potential PET-MAD, with D3's dispersion, relaxed 96 placings of 4 pairs of endings, and has a work of separation of 1.26 J/m² for this one", "NiSi₃P₄ ends, before relaxing and in one cell of its face, in P₂, NiSi₃ at 1.3 Å, P₄ at 2.6 Å (the cut goes through a plane of P₄, and leaves it partly filled, with P₂)", "Nb₃Se₄ ends, before relaxing and in one cell of its face, in Nb, Se at 0.4 Å, Se at 1.5 Å, Nb at 1.9 Å"], "other_endings": ["in the same DFT with NiSi₃P₄ ending in another arrangement of the same planes, which ranks 0.09 J/m² behind: electron barrier 0.62 eV, hole barrier 0.30 eV, dipole −1.72 eV and work of separation 1.11 J/m², with a bare ionisation energy of 5.66 eV for NiSi₃P₄ and Nb–P nearest across (its joined cell's furthest atom, of P, moved 1.74 Å; less sure, for charge in r²SCAN's own bands, states deep in a bare slab's gap and a rearranged joined cell)", "in the same DFT with Nb₃Se₄ ending in Se, Se₂ at 0.5 Å, Nb at 0.9 Å, Nb₂ at 1.9 Å, which ranks 0.89 J/m² behind: electron barrier 0.56 eV, hole barrier 0.35 eV, dipole +0.04 eV and work of separation 0.07 J/m², with a bare work function of 5.03 eV for Nb₃Se₄ and Se–P nearest across (its joined cell's furthest atom, of P, moved 1.46 Å; less sure, for charge in r²SCAN's own bands, states deep in a bare slab's gap, a rearranged joined cell and a rearranged bare slab)"], "bonding": "shortest distance across 2.45 Å (Nb–P, the film's atom first); contacts within 1.17 times their covalent radii and 0.7 Å of both atoms' shortest: Nb–P 3.8 per nm² at 2.45–2.60 Å, Se–Ni 0.9 per nm² at 2.64 Å, Nb–Si 1.9 per nm² at 2.72–2.74 Å, Nb–Ni 0.9 per nm² at 3.07 Å", "structure": {"cell_A": [[10.31, 0.0, 0.0], [0.0, 10.338, 0.0], [0.0, 0.0, 53.76]], "symbols": "P P Ni Si Si Si P P P P Ni Si Si Si P P P P Ni Si Si Si P P P P Ni Si Si Si P P P P Ni Si Si Si P P P P Ni Si Si Si P P P P Ni Si Si Si P P P P Ni Si Si Si P P P P Ni Si Si Si P P P P Ni Si Si Si P P P P Ni Si Si Si P P P P Ni Si Si Si P P P P Ni Si Si Si P P P P Ni Si Si Si P P P P Ni Si Si Si P P P P Ni Si Si Si P P P P Ni Si Si Si P P P P Ni Si Si Si P P Se Se Se Nb Nb Nb Nb Se Se Se Nb Se Se Nb Se Se Se Nb Nb Nb Nb Se Se Se Nb Se Se Nb Se Se Se Nb Nb Nb Nb Se Se Se Nb Se Se Nb Se Se Se Nb Nb Nb Nb Se Se Se Nb Se Se Nb Se Se Se Nb Nb Nb Nb Se Se Se Nb Se Se Nb Se Se Se Nb Nb Nb Nb Se Se Se Nb Se Se Nb", "substrate_atoms": 144, "positions_from_the_learned_potential_A": [[1.7, 4.58, 6.71], [3.3, 6.23, 6.78], [0.87, 9.7, 8.45], [5.1, 5.34, 8.05], [2.26, 7.88, 8.12], [2.79, 2.78, 7.77], [4.04, 9.04, 9.1], [1.3, 1.42, 9.0], [3.86, 3.98, 9.38], [1.31, 6.38, 9.53], [2.6, 5.13, 10.69], [2.55, 10.32, 10.29], [10.3, 2.53, 10.5], [0.03, 7.82, 10.61], [1.3, 3.88, 11.8], [3.84, 6.44, 11.82], [1.31, 9.17, 11.87], [3.87, 1.19, 11.82], [0.0, 0.0, 13.11], [0.0, 5.17, 13.11], [2.58, 7.75, 13.11], [2.58, 2.58, 13.11], [3.91, 9.11, 14.36], [1.25, 1.23, 14.36], [3.82, 3.94, 14.44], [1.33, 6.4, 14.44], [2.58, 5.17, 15.69], [2.58, 0.0, 15.69], [5.15, 2.58, 15.69], [0.0, 7.75, 15.69], [1.33, 3.94, 16.93], [3.82, 6.4, 16.93], [1.25, 9.11, 17.02], [3.91, 1.23, 17.02], [0.0, 0.0, 18.27], [5.15, 5.17, 18.27], [2.58, 7.75, 18.27], [2.58, 2.58, 18.27], [3.91, 9.11, 19.51], [1.25, 1.23, 19.51], [3.82, 3.94, 19.6], [1.33, 6.4, 19.6], [2.58, 5.17, 20.84], [2.58, 0.0, 20.84], [0.0, 2.58, 20.84], [0.0, 7.75, 20.84], [1.33, 3.94, 22.09], [3.82, 6.4, 22.09], [1.25, 9.11, 22.17], [3.91, 1.23, 22.17], [0.0, 0.0, 23.42], [0.0, 5.17, 23.42], [2.58, 7.75, 23.42], [2.58, 2.58, 23.42], [3.84, 9.17, 24.67], [1.31, 1.16, 24.72], [3.85, 3.89, 24.71], [1.29, 6.46, 24.71], [2.55, 5.15, 25.78], [2.62, 10.3, 26.29], [0.0, 2.45, 26.06], [10.28, 7.81, 25.98], [1.38, 3.91, 27.07], [3.82, 6.43, 26.94], [1.09, 9.07, 27.5], [3.87, 1.44, 27.56], [9.61, 9.69, 28.7], [0.19, 5.21, 28.44], [2.93, 7.94, 28.37], [2.36, 2.77, 28.78], [3.45, 4.59, 29.83], [1.92, 6.24, 29.65], [6.86, 4.58, 6.71], [8.45, 6.23, 6.78], [6.03, 9.7, 8.45], [10.25, 5.34, 8.05], [7.42, 7.88, 8.12], [7.95, 2.78, 7.77], [9.19, 9.04, 9.1], [6.45, 1.42, 9.0], [9.02, 3.98, 9.38], [6.46, 6.38, 9.53], [7.76, 5.13, 10.69], [7.71, 10.32, 10.29], [5.15, 2.53, 10.5], [5.18, 7.82, 10.61], [6.46, 3.88, 11.8], [8.99, 6.44, 11.82], [6.47, 9.17, 11.87], [9.02, 1.19, 11.82], [5.15, 0.0, 13.11], [5.15, 5.17, 13.11], [7.73, 7.75, 13.11], [7.73, 2.58, 13.11], [9.06, 9.11, 14.36], [6.4, 1.23, 14.36], [8.98, 3.94, 14.44], [6.49, 6.4, 14.44], [7.73, 5.17, 15.69], [7.73, 0.0, 15.69], [10.31, 2.58, 15.69], [5.15, 7.75, 15.69], [6.49, 3.94, 16.93], [8.98, 6.4, 16.93], [6.4, 9.11, 17.02], [9.06, 1.23, 17.02], [5.15, 0.0, 18.27], [10.31, 5.17, 18.27], [7.73, 7.75, 18.27], [7.73, 2.58, 18.27], [9.06, 9.11, 19.51], [6.4, 1.23, 19.51], [8.98, 3.94, 19.6], [6.49, 6.4, 19.6], [7.73, 5.17, 20.84], [7.73, 0.0, 20.84], [5.15, 2.58, 20.84], [5.15, 7.75, 20.84], [6.49, 3.94, 22.09], [8.98, 6.4, 22.09], [6.4, 9.11, 22.17], [9.06, 1.23, 22.17], [5.15, 0.0, 23.42], [5.15, 5.17, 23.42], [7.73, 7.75, 23.42], [7.73, 2.58, 23.42], [9.02, 9.15, 24.65], [6.37, 1.28, 24.67], [9.01, 3.86, 24.77], [6.52, 6.4, 24.71], [7.74, 5.15, 25.92], [7.67, 0.03, 26.01], [5.13, 2.6, 26.07], [5.17, 7.81, 25.86], [6.42, 4.04, 27.23], [9.02, 6.4, 27.15], [6.31, 9.12, 27.28], [8.99, 1.13, 27.48], [4.35, 9.73, 28.07], [5.12, 5.46, 28.52], [8.04, 8.07, 28.4], [7.5, 2.55, 28.58], [8.91, 3.98, 29.52], [6.62, 6.81, 29.66], [5.34, 5.41, 47.05], [8.51, 7.13, 46.7], [1.99, 7.14, 46.53], [0.13, 5.42, 45.97], [4.72, 7.14, 45.26], [7.07, 5.41, 45.13], [1.22, 7.13, 44.01], [9.6, 5.41, 43.59], [3.32, 5.41, 43.72], [6.42, 7.14, 43.31], [4.09, 7.14, 41.74], [1.51, 7.11, 41.32], [5.35, 5.42, 40.28], [2.77, 5.39, 39.87], [0.37, 5.38, 38.38], [3.44, 7.12, 37.88], [7.45, 7.12, 37.85], [5.55, 5.4, 37.5], [10.03, 7.1, 36.58], [1.99, 5.41, 36.34], [6.47, 7.13, 35.45], [4.58, 5.39, 35.08], [8.57, 5.41, 35.04], [1.32, 7.15, 34.53], [9.19, 7.26, 33.06], [6.6, 7.12, 32.76], [0.11, 5.41, 31.86], [7.93, 5.37, 31.3], [5.34, 8.86, 47.05], [8.51, 0.24, 46.7], [1.99, 0.24, 46.53], [0.13, 8.86, 45.97], [4.72, 0.24, 45.26], [7.07, 8.86, 45.13], [1.22, 0.24, 44.01], [9.6, 8.85, 43.59], [3.32, 8.86, 43.72], [6.42, 0.24, 43.31], [4.09, 0.25, 41.74], [1.51, 0.22, 41.32], [5.35, 8.87, 40.28], [2.77, 8.83, 39.87], [0.37, 8.82, 38.38], [3.44, 0.23, 37.88], [7.45, 0.23, 37.85], [5.55, 8.84, 37.5], [10.03, 0.21, 36.58], [1.99, 8.84, 36.34], [6.46, 0.22, 35.41], [4.56, 8.85, 35.07], [8.56, 8.87, 35.05], [1.33, 0.21, 34.53], [9.26, 0.2, 33.03], [6.73, 0.24, 32.4], [0.02, 8.88, 31.34], [7.79, 8.67, 31.06], [5.34, 1.97, 47.05], [8.51, 3.69, 46.7], [1.99, 3.69, 46.53], [0.13, 1.97, 45.97], [4.72, 3.69, 45.26], [7.07, 1.96, 45.13], [1.22, 3.68, 44.01], [9.6, 1.96, 43.59], [3.32, 1.97, 43.72], [6.42, 3.69, 43.31], [4.09, 3.7, 41.74], [1.51, 3.66, 41.32], [5.35, 1.98, 40.28], [2.77, 1.94, 39.87], [0.37, 1.93, 38.38], [3.44, 3.68, 37.88], [7.45, 3.68, 37.85], [5.55, 1.95, 37.5], [10.03, 3.66, 36.58], [2.0, 1.92, 36.35], [6.48, 3.66, 35.43], [4.57, 1.95, 35.07], [8.56, 1.89, 35.08], [1.37, 3.65, 34.56], [9.29, 3.56, 33.24], [6.72, 3.62, 32.63], [0.29, 1.94, 31.71], [8.15, 2.11, 31.12]], "relaxed_positions_A": [[1.7, 4.58, 6.71], [3.3, 6.23, 6.78], [0.87, 9.7, 8.45], [5.1, 5.34, 8.05], [2.26, 7.88, 8.12], [2.79, 2.78, 7.77], [4.04, 9.04, 9.1], [1.3, 1.42, 9.0], [3.86, 3.98, 9.38], [1.31, 6.38, 9.53], [2.6, 5.13, 10.69], [2.55, 10.32, 10.29], [10.3, 2.53, 10.5], [0.03, 7.82, 10.61], [1.3, 3.88, 11.8], [3.84, 6.44, 11.82], [1.31, 9.17, 11.87], [3.87, 1.19, 11.82], [0.0, 0.0, 13.11], [0.0, 5.17, 13.11], [2.58, 7.75, 13.11], [2.58, 2.58, 13.11], [3.91, 9.11, 14.36], [1.25, 1.23, 14.36], [3.82, 3.94, 14.44], [1.33, 6.4, 14.44], [2.58, 5.17, 15.69], [2.58, 0.0, 15.69], [5.15, 2.58, 15.69], [0.0, 7.75, 15.69], [1.33, 3.94, 16.93], [3.82, 6.4, 16.93], [1.25, 9.11, 17.02], [3.91, 1.23, 17.02], [0.0, 0.0, 18.27], [5.15, 5.17, 18.27], [2.58, 7.75, 18.27], [2.58, 2.58, 18.27], [3.91, 9.11, 19.51], [1.25, 1.23, 19.51], [3.82, 3.94, 19.6], [1.33, 6.4, 19.6], [2.58, 5.17, 20.84], [2.58, 0.0, 20.84], [0.0, 2.58, 20.84], [0.0, 7.75, 20.84], [1.33, 3.94, 22.09], [3.82, 6.4, 22.09], [1.25, 9.11, 22.17], [3.91, 1.23, 22.17], [0.0, 0.0, 23.42], [0.0, 5.17, 23.42], [2.58, 7.75, 23.42], [2.58, 2.58, 23.42], [3.83, 9.18, 24.67], [1.33, 1.14, 24.74], [3.84, 3.91, 24.71], [1.37, 6.38, 24.78], [2.6, 5.04, 26.06], [2.63, 10.3, 26.32], [-0.1, 2.37, 25.99], [10.31, 7.78, 25.99], [1.01, 3.95, 27.11], [3.84, 6.52, 27.03], [1.05, 9.09, 27.5], [3.93, 1.52, 27.48], [9.56, 9.69, 28.84], [0.1, 5.32, 28.58], [2.91, 8.08, 28.42], [3.0, 3.57, 27.86], [3.42, 4.63, 29.83], [1.93, 6.32, 29.71], [6.86, 4.58, 6.71], [8.45, 6.23, 6.78], [6.03, 9.7, 8.45], [10.25, 5.34, 8.05], [7.42, 7.88, 8.12], [7.95, 2.78, 7.77], [9.19, 9.04, 9.1], [6.45, 1.42, 9.0], [9.02, 3.98, 9.38], [6.46, 6.38, 9.53], [7.76, 5.13, 10.69], [7.71, 10.32, 10.29], [5.15, 2.53, 10.5], [5.18, 7.82, 10.61], [6.46, 3.88, 11.8], [8.99, 6.44, 11.82], [6.47, 9.17, 11.87], [9.02, 1.19, 11.82], [5.15, 0.0, 13.11], [5.15, 5.17, 13.11], [7.73, 7.75, 13.11], [7.73, 2.58, 13.11], [9.06, 9.11, 14.36], [6.4, 1.23, 14.36], [8.98, 3.94, 14.44], [6.49, 6.4, 14.44], [7.73, 5.17, 15.69], [7.73, 0.0, 15.69], [10.31, 2.58, 15.69], [5.15, 7.75, 15.69], [6.49, 3.94, 16.93], [8.98, 6.4, 16.93], [6.4, 9.11, 17.02], [9.06, 1.23, 17.02], [5.15, 0.0, 18.27], [10.31, 5.17, 18.27], [7.73, 7.75, 18.27], [7.73, 2.58, 18.27], [9.06, 9.11, 19.51], [6.4, 1.23, 19.51], [8.98, 3.94, 19.6], [6.49, 6.4, 19.6], [7.73, 5.17, 20.84], [7.73, 0.0, 20.84], [5.15, 2.58, 20.84], [5.15, 7.75, 20.84], [6.49, 3.94, 22.09], [8.98, 6.4, 22.09], [6.4, 9.11, 22.17], [9.06, 1.23, 22.17], [5.15, 0.0, 23.42], [5.15, 5.17, 23.42], [7.73, 7.75, 23.42], [7.73, 2.58, 23.42], [9.04, 9.12, 24.66], [6.41, 1.24, 24.66], [8.96, 3.88, 24.77], [6.53, 6.39, 24.72], [7.76, 5.19, 25.98], [7.68, -0.0, 26.03], [5.21, 2.63, 26.0], [5.18, 7.81, 25.83], [6.43, 4.06, 27.25], [8.98, 6.47, 27.21], [6.24, 9.15, 27.28], [8.96, 1.11, 27.52], [4.3, 9.84, 28.1], [5.16, 5.5, 28.55], [7.98, 8.14, 28.42], [7.47, 2.53, 28.6], [8.83, 4.02, 29.56], [6.62, 6.86, 29.7], [5.33, 5.47, 47.15], [8.51, 7.19, 46.8], [1.98, 7.19, 46.63], [0.12, 5.47, 46.07], [4.71, 7.19, 45.36], [7.07, 5.47, 45.23], [1.21, 7.19, 44.11], [9.6, 5.46, 43.69], [3.32, 5.47, 43.81], [6.41, 7.19, 43.41], [4.08, 7.2, 41.83], [1.51, 7.17, 41.42], [5.34, 5.48, 40.38], [2.76, 5.45, 39.96], [0.37, 5.43, 38.48], [3.44, 7.18, 37.98], [7.44, 7.18, 37.94], [5.54, 5.45, 37.59], [10.02, 7.16, 36.68], [1.98, 5.46, 36.42], [6.47, 7.17, 35.53], [4.58, 5.44, 35.16], [8.59, 5.46, 35.11], [1.33, 7.22, 34.62], [9.2, 7.41, 33.05], [6.59, 7.14, 32.82], [0.05, 5.47, 31.93], [7.89, 5.35, 31.39], [5.33, 8.92, 47.15], [8.51, 0.3, 46.8], [1.98, 0.3, 46.63], [0.12, 8.92, 46.07], [4.71, 0.3, 45.36], [7.07, 8.91, 45.23], [1.21, 0.29, 44.11], [9.6, 8.91, 43.69], [3.32, 8.91, 43.81], [6.41, 0.3, 43.41], [4.08, 0.31, 41.83], [1.51, 0.27, 41.42], [5.34, 8.92, 40.38], [2.76, 8.89, 39.96], [0.37, 8.88, 38.48], [3.44, 0.29, 37.98], [7.44, 0.29, 37.94], [5.54, 8.9, 37.59], [10.02, 0.27, 36.68], [1.99, 8.91, 36.44], [6.46, 0.27, 35.52], [4.57, 8.89, 35.15], [8.56, 8.93, 35.1], [1.34, 0.28, 34.62], [9.31, 0.36, 33.16], [6.76, 0.29, 32.43], [-0.03, 9.05, 31.3], [7.75, 8.67, 31.1], [5.33, 2.02, 47.15], [8.51, 3.74, 46.8], [1.98, 3.75, 46.63], [0.12, 2.03, 46.07], [4.71, 3.75, 45.36], [7.07, 2.02, 45.23], [1.21, 3.74, 44.11], [9.6, 2.02, 43.69], [3.32, 2.02, 43.81], [6.41, 3.75, 43.41], [4.08, 3.75, 41.83], [1.51, 3.72, 41.42], [5.34, 2.03, 40.38], [2.76, 2.0, 39.96], [0.37, 1.99, 38.48], [3.44, 3.74, 37.98], [7.44, 3.73, 37.94], [5.54, 2.01, 37.59], [10.02, 3.71, 36.68], [2.0, 1.98, 36.45], [6.48, 3.72, 35.52], [4.58, 1.99, 35.15], [8.55, 1.94, 35.19], [1.38, 3.7, 34.64], [9.33, 3.51, 33.3], [6.71, 3.64, 32.76], [0.32, 2.03, 31.68], [8.16, 2.19, 31.2]], "largest_force_eV_per_A": 0.065}, "notes_on_the_results": {"known_limit": "Against measurements of liquid metals on crystals with a gap, this method's works of separation did worse than predicting no change. They are those of ideal, clean faces, and can be many times the measured ones, above all on diamond, SiC and nitrides. Our DFT code often warns that a k-mesh, which is shifted off Γ, lacks the crystal's symmetry. For 107 bulk crystals with that warning, the HSE06 gaps were within 0.1 eV of VASP's. Its effect on the slabs is untested. ", "warnings": ["Alone, the slab of NiSi₃P₄ has states deep in its gap, as a face that isn't fully reconstructed does. Its bare levels, the dipole and the work may therefore be far from a real surface's, and so may the line-up where the crystals hardly bond.", "The Fermi level has reached r²SCAN's own valence band, whose carriers hold it back, so the barriers are less sure. The edges are read just behind the relaxed atoms.", "The joined cell has rearranged, moving an atom of Si in NiSi₃P₄ by 1.3 Å, and another search could end elsewhere.", "Alone, the slab of NiSi₃P₄ has rearranged, moving an atom of Si by 1.3 Å. Its bare levels are that slab's, and the work is measured against it."]}, "run_times": ["structure search with the learned potential PET-MAD and D3 (228 atoms): 785 s on 16 vCPUs (AMD EPYC).", "r²SCAN+rVV10 potentials and edges of a bulk crystal in our DFT code (8 atoms): 7 s on 16 vCPUs (Intel Xeon).", "HSE06 band edges of a bulk crystal in our DFT code (8 atoms): 8 s on 16 vCPUs (AMD EPYC).", "r²SCAN+rVV10 relaxation of a slab in our DFT code, 7 runs (84 to 228 atoms): 89 to 1,808 s each on 16 vCPUs (AMD EPYC, Intel Xeon).", "r²SCAN+rVV10 single point of a slab in our DFT code, 3 runs (228 atoms): 381 to 466 s each on 60 vCPUs (AMD EPYC).", "r²SCAN+rVV10 single point of a slab in our DFT code, 4 runs (84 to 144 atoms): 123 to 351 s each on 16 vCPUs (Intel Xeon)."]}